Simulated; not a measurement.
{"formula": "CsSnBO3", "space_group": "P2_13", "property": "band gap", "method": {"name": "HSE06, without phonons or spin–orbit coupling, but for the values that name the coupling", "program": "dft", "known_error": "In our tests on crystals other than halides to which it gave 4 to 6 eV, HSE06 missed 14 measured band gaps by 0.4 eV on average, nearly always too narrow, and 28 edges of absorption by as much, either way."}, "notes": ["HSE06's band edges were sought on its k-mesh, at points where the ground state's bands lie at or near their edges, and where its own levels pointed to a narrower gap. So a place that symmetry doesn't fix is usually taken from those bands, and is only rough.", "The change that spin–orbit coupling makes to the gap is from HSE06 made self-consistent with it.", "Coordinates of k are in the reciprocal axes of the conventional cell."], "structure": {"cell": {"a": 7.98}, "sites": [["Cs", "4a", 0.3153, 0.3153, 0.3153], ["Sn", "4a", 0.7003, 0.7003, 0.7003], ["B", "4a", 0.0728, 0.0728, 0.0728], ["O", "12b", 0.0219, 0.7114, 0.4679]], "relaxed_in": "r²SCAN", "starting_structure": "a guess, made by putting other elements into another crystal's structure, and relaxing or resizing it with learned potentials"}, "values": {"band_gap_eV": 4.38, "gap_type": "indirect", "valence_top_at": "near k = (0.33, 0, 0)", "conduction_bottom_at": "near k = (0.47, 0.45, 0.45)", "least_direct_gap_eV": 4.59, "least_direct_gap_at": "near k = (0.33, 0.33, 0.33)", "band_gap_with_spin_orbit_eV": 4.33, "least_direct_gap_with_spin_orbit_eV": 4.57}, "ground_state": {"method": "r²SCAN", "program": "dft", "energy_above_hull_meV_per_atom": 0, "band_gap_eV": 3.78, "band_gap_with_spin_orbit_eV": 3.74, "magnetic_order": "none"}, "run_times": {"this_property": ["HSE06 single point with band energies, 3 runs (24 atoms, 3×3×3 k-mesh): from 31 s (bands at 2 k-points) to 1.7 min (bands at 5 k-points) on 16 vCPUs, summing to 2.8 min.", "HSE06+SOC single point with band energies (24 atoms, 3×3×3 k-mesh, bands at 2 k-points): 2.0 min on 32 vCPUs (AMD EPYC).", "Together these used 1.8 vCPU-hours."]}}